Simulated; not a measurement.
{"property": "local vibrational modes of a defect", "host": "monoclinic ZrO₂", "formula": "ZrO2", "defect": "Cl on a site of O paired with an interstitial O", "symbol": "Cl_O–O_i", "charge": "+1", "space_group_of_the_host": "P2_1/c", "series": ["Local modes of an interstitial O paired with another defect, in monoclinic ZrO₂", "Local modes of Cl_O–O_i in monoclinic ZrO₂, by charge", "Local modes of Cl_O–O_i(+1) across hosts"], "method": "Every value is calculated by DFT, and not measured, in the plane-wave PAW program VASP 6.6.1, and is in the meta-GGA r²SCAN unless it's under another method's name. The cell has 72 sites, on the lattice of r²SCAN in our DFT code, with one mean-value k-point, a cutoff of 500 eV and the PAW files Cl_GW, O_GW_new and Zr_sv_GW. Its charge has a uniform background, and its forces no correction for that. Each run began with a rough one in PBEsol, from neutral atoms, whose mismatch in charge can set off a BRMIX warning there. The form and spin that it starts from were the lowest at this charge in HSE06, in a search of many sites, shapes and spins in our DFT code, on an earlier build, in which this charge is stable for some Fermi levels. That leaves out states whose carrier spreads into the host's bands. Such a search misses a lower form in about 4% of cases. r²SCAN relaxed that start, and moved the light atom (O#1) by ±0.02 Å along three axes. The other force constants began as the perfect supercell's in r²SCAN, with guessed springs for new bonds. Those that a local mode needs were then calculated, by further moves along it, until at least 95% of it lay along calculated moves. That analysis is by our own code. To compare methods, the screened hybrid HSE06 and the GGAs PBEsol and RPBE were each set to relax the defect in that cell, and to move it there along the highest of those modes, up to three (only the highest of a degenerate set), allowing for a small change in their shape. All keep that one lattice. Each method's own would change its values. There is no dispersion term, spin–orbit coupling, temperature or zero-point expansion of the lattice.", "lab_check": "For modes of heavier atoms, r²SCAN passed a check against 45 measured lines in semiconductors, with none in an oxide. It found no mode for one. Its harmonic values of the rest were 2.0% off on average and 9% at worst, and its changes between defects in one host were 8% off, with the right sign in 269 of the 270 that were over 3%. HSE06 was about 2% off, and PBEsol and RPBE 3 to 4% too low. Over both H and heavier atoms, 45 isotope shifts were 4.6% off. Most of the measured lines were read in abstracts, reviews and tables, and no mode in a gap of the host's bands was among them.", "known_error": "In 95 defects in oxides, nitrides and other crystals with wide gaps, a cell of about twice this size changed local modes by 0.5% on average and 2.6% at most, but for one that relaxed otherwise. A 2×2×2 k-mesh changed those of about 120 defects by 0.2% on average and 3% at most. Harder PAW files at 950 eV changed 115 defects' modes by 0.5% on average and 7% at most. Moving every atom changed three defects' by at most 0.2%. A mode near a band's edge can count as local in one cell and not in another, and one can be missed if it's weakly localised, above all in a gap, or if it lies mostly on a displaced neighbour. Under 1,000 cm⁻¹ HSE06's values, which come from its forces, are now and then rough. ", "definitions": "A local mode here lies outside the perfect crystal's phonon bands (over 1% above their top, or in a gap and 2.5% clear of them), and has at least 30% of its kinetic energy on the light atoms and their neighbours. The defect's other atoms may have modes of their own, which are given apart, and only where they were calculated and lie over 2% above the bands. The point group is that of the atoms within about 3 Å of the defect, to 0.05 Å. Modes that it makes degenerate are given as one, at their mean, since the cell's shape and its k-points can split them, and can lower the point group too. Wavenumbers are harmonic unless they're called anharmonic, and are for each element's commonest isotope. Whether a mode shows in infrared absorption or Raman scattering isn't calculated. A light atom's force constants and own wavenumbers are with every other atom held, along its three principal axes, and aren't lines of a spectrum. Its quartiles are those of the wavenumbers among which its kinetic energy along that axis is shared once all atoms move. Inside the host's bands these are rough, since they rest mostly on the perfect crystal's force constants, and are no sharp lines. A small v is a vacancy.", "notes": ["In its shape's description a list of an atom's neighbours stops at twelve, so more can lie within its range of lengths."], "structure_in_r²SCAN": {"shape": "One O lies between the sites, with 1 O at 1.48 Å and 2 Zr at 2.14 to 2.27 Å. One Cl lies 0.93 Å from a 3-fold site of O, with 4 Zr at 2.45 to 2.91 Å and 8 O at 2.60 to 2.91 Å. Those two atoms are 2.91 Å apart.", "point_group": "C1", "atoms_Å": {"O#1": "0.000 0.000 0.000", "O#2": "0.463 0.593 -1.279", "Zr#3": "-1.036 1.860 -0.231", "Zr#4": "1.983 -0.880 -0.684", "Cl#5": "-0.497 1.558 2.402"}, "largest_force_left_eV/Å": 0.01}, "electrons_in_r²SCAN": {"net_spin_μB": 0, "least_gap_within_one_spin_at_the_k_point_eV": 4.19, "energies_of_other_net_spins_above_it_unrelaxed_eV": {"2 μB": 3.65}}, "top_of_the_host's_phonon_bands_in_r²SCAN": "806 cm⁻¹, from the force constants of a perfect cell of 144 sites. Those lack the long-range field of the longest longitudinal optical waves, which may lie higher, or in a gap. Without that field a gap among the optical bands can also close, and a mode in it then isn't listed.", "local_modes": [{"r²SCAN_wavenumber_cm⁻¹": 894, "degeneracy": 1, "lies": "11% above the host's phonon bands", "motion": "It mainly stretches O#2–O#1.", "shares_of_its_kinetic_energy": {"O#2": 0.5, "O#1": 0.49}, "moves_for_a_longest_of_1": {"O#1": "-0.33 -0.40 0.85", "O#2": "0.32 0.31 -0.90"}, "changes_of_bonds_with_those_moves": {"O#1–O#2": 1.99, "O#1–Zr#3": 0.3, "O#1–Zr#4": 0.4}, "isotopes_in_r²SCAN": [{"change": "¹⁸O in place of ¹⁶O at O#1", "wavenumber_cm⁻¹": 869, "shift_cm⁻¹": -24.6}, {"change": "¹⁸O in place of ¹⁶O at O#2", "wavenumber_cm⁻¹": 869, "shift_cm⁻¹": -25.0}], "by_method_cm⁻¹": {"r²SCAN": 894, "HSE06": 981, "PBEsol": 881, "RPBE": 854}, "methods'_range_as_%_of_their_mean": 14.1}], "light_atoms_in_r²SCAN": [{"atom": "O#1", "neighbours_Å": {"O#2": 1.484, "Zr#3": 2.142, "Zr#4": 2.275}, "principal_axes": [{"axis": "-0.33 -0.43 0.84", "force_constant_eV/Å²": 25.5, "own_wavenumber_cm⁻¹": 658, "quartiles_cm⁻¹": [220, 640, 890]}, {"axis": "-0.69 0.72 0.10", "force_constant_eV/Å²": 11.0, "own_wavenumber_cm⁻¹": 433, "quartiles_cm⁻¹": [380, 420, 460]}, {"axis": "0.65 0.54 0.53", "force_constant_eV/Å²": 3.05, "own_wavenumber_cm⁻¹": 228, "quartiles_cm⁻¹": [160, 210, 220]}]}], "bonds_by_method_Å": {"O#1–O#2": {"r²SCAN": 1.484, "HSE06": 1.451, "PBEsol": 1.477, "RPBE": 1.498}}, "host_crystal": {"primitive_cell_Å": ["5.1534 0.0000 -0.0098", "0.0000 5.2249 0.0000", "-0.8617 0.0000 5.2606"], "supercell_matrices": {"72 sites": [[-1, 1, 1], [-1, -1, 1], [1, 0, 2]]}}, "run_times": ["r²SCAN relaxation, force constants and local modes, in VASP, in the small cell (73 atoms): 1,946 s on 16 vCPUs (AMD EPYC).", "HSE06 relaxation and displacements, in VASP, in the small cell (73 atoms): 2,387 s on 32 vCPUs (Intel Xeon).", "PBEsol relaxation and displacements, in VASP, in the small cell (73 atoms): 448 s on 16 vCPUs (Intel Xeon).", "RPBE relaxation and displacements, in VASP, in the small cell (73 atoms): 652 s on 16 vCPUs (Intel Xeon).", "r²SCAN single point at another spin, in VASP, in the small cell (73 atoms): 272 s on 16 vCPUs (AMD EPYC)."]}